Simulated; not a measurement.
{"material": "R-3m NaLuS₂(10-14) on F-43m ThNiSn(110)", "family": "junctions of semiconductors and insulators", "design": {"substrate": "ThNiSn", "film": "NaLuS2", "fit": 1}, "method": "One abrupt interface between two stoichiometric slabs in vacuum, at 0 K, with the film strained to the substrate. Indices are on the axes of each space group's standard setting. Each crystal was relaxed beforehand in r²SCAN+rVV10 in VASP. The learned potential PET-MAD ranked its faces and endings, and with D3 chose the arrangement, and but for magnetic metals and some other magnets set the film's thinning and inner displacements and each slab's far face, which DFT holds as they are. r²SCAN+rVV10 in our DFT code (PAW, 480 eV, dipole correction) relaxed up to 6 Å on each side of the interface, and the same atoms of each slab alone, for up to three pairs of endings. The values are those of the pair with the highest work of separation less the cost of its two cuts, which is the potential's less what the bare slabs gain in DFT. Band edges are those of the unstrained bulk crystals in HSE06, plus any spin–orbit shift from r²SCAN in VASP, lined up by the atoms' potentials in each slab's middle, and followed to the interface along any field there.", "check_against_measurements": {"summary": "The valence offsets were compared with published measurements on 103 pairs, whatever face was measured, and the conduction offsets on 40, many of them derived from measured gaps. They were 0.91 and 0.93 eV off (root mean square). Half of the valence offsets were within 0.38 eV, but 19 missed by over 1 eV, and the worst by 3.9 eV. Sorted afterwards, those with a face that is said to be made neutral by a partly filled plane, or with a warning of a field, did no better than predicting no change, and those with a gap of over 6 eV were about 1.2 eV off. The work and the dipole are unchecked. About a fifth of the library was added after this comparison: most of its magnets, ordered alloys and semimetals, every crystal of over 24 atoms, and those with Pr, Nd or a noble gas.", "properties": {"valence offset": {"bar": "missed, with a mean error in a change of 0.92 eV, against a bar of 0.35 and 1.76 for predicting no change", "least_change_taken_as_resolved": "0.95 eV"}, "conduction offset": {"bar": "missed, with a mean error in a change of 0.70 eV, against a bar of 0.35 and 1.42 for predicting no change", "least_change_taken_as_resolved": "0.95 eV"}}}, "known_limit": "Where our DFT code holds a lanthanide's 4f shell in the core, it uses pslibrary's PAW files with an added f projector. That projector was set by agreement with VASP, so a repeat in VASP isn't wholly independent. Our DFT code often warns that a k-mesh, which is shifted off Γ, lacks the crystal's symmetry. For 107 bulk crystals with that warning, the HSE06 gaps were within 0.1 eV of VASP's. Its effect on the slabs is untested.", "warnings": ["The 4f electrons of Lu are held in the core, as for a trivalent atom, by pslibrary's PAW files with an added f projector that was set by agreement with VASP.", "Nothing tests how far the two crystals would react in time, or whether this interface could be grown. Other faces, endings or oxygen contents can give very different values."], "caution": "Some of these results are doubtful; see the notes after them.", "substrate": {"formula": "ThNiSn", "space_group": "F-43m", "lattice_lengths_A": [6.542, 6.542, 6.542], "face": "(110)", "cells_in_the_ending": 1, "outer_planes_before_relaxing": "ThNiSn, ThNiSn at 2.3 Å", "on_the_relaxed_bare_face": "each element's outermost atom lies at a depth of 0.0 Å for Sn, 0.1 Å for Th and 0.3 Å for Ni", "hse06_gap_eV": 0.23, "r2scan_rvv10_gap_without_spin_orbit_coupling_eV": 0.43, "spin_orbit_coupling_included": true, "bare_ionisation_energy_eV": 3.72, "bare_electron_affinity_eV": 3.49}, "film": {"formula": "NaLuS2", "space_group": "R-3m", "lattice_lengths_A": [3.865, 3.865, 19.616], "face": "(10-14)", "cells_in_the_ending": 1, "outer_planes_before_relaxing": "NaLuS₂, NaLuS₂ at 2.9 Å", "on_the_relaxed_bare_face": "each element's outermost atom lies at a depth of 0.0 Å for S, 0.1 Å for Na and 0.3 Å for Lu", "note": "The lattice lengths are the unstrained crystal's, and the bare levels the strained film's.", "hse06_gap_eV": 3.25, "r2scan_rvv10_gap_without_spin_orbit_coupling_eV": 2.73, "spin_orbit_coupling_included": true, "bare_ionisation_energy_eV": 5.73, "bare_electron_affinity_eV": 2.49}, "fit": "3 cells of NaLuS₂(10-14) on 3 of ThNiSn(110), with [20-2-1] along [1-1-2], in 90.8 Å² and 174 atoms; the film is strained by +1.2% and −2.3% in the plane and +0.3% along its normal", "values": {"valence_offset_eV": -2.29, "conduction_offset_eV": 0.72, "work_of_separation_J_per_m2": 0.87, "shortest_distance_across_A": 2.88, "interface_dipole_eV": -0.28, "alignment": "straddling (type I), with the lower conduction edge in ThNiSn and the higher valence edge in ThNiSn"}, "standard_errors": {}, "definitions": {"valence_offset_eV": "The film's valence edge less the substrate's.", "conduction_offset_eV": "The film's conduction edge less the substrate's.", "work_of_separation_J_per_m2": "The energy to part the interface into two relaxed slabs, with the film still strained.", "shortest_distance_across_A": "The shortest distance between an atom of the substrate and one of the film.", "interface_dipole_eV": "How far joining raises the film's levels against the substrate's, from where a common vacuum level puts them."}, "search": ["the learned potential PET-MAD, with D3's dispersion, relaxed 32 placings, and has a work of separation of 0.93 J/m² for this one", "ThNiSn ends, before relaxing and in one cell of its face, in ThNiSn, ThNiSn at 2.3 Å", "NaLuS₂ ends, before relaxing and in one cell of its face, in NaLuS₂, NaLuS₂ at 2.9 Å"], "other_endings": [], "bonding": "shortest distance across 2.88 Å (S–Th, the film's atom first); contacts within 1.17 times their covalent radii and 0.7 Å of both atoms' shortest: S–Th 4.4 per nm² at 2.88–3.47 Å, Lu–Sn 1.1 per nm² at 3.07 Å, Lu–Ni 1.1 per nm² at 3.08 Å, Na–Sn 2.2 per nm² at 3.23–3.32 Å, Lu–Th 2.2 per nm² at 3.58–3.67 Å", "structure": {"cell_A": [[4.626, 6.542, 0.0], [-9.252, 6.542, 0.0], [0.0, 0.0, 53.76]], "symbols": "Th Ni Sn Th Ni Sn Th Ni Sn Th Ni Sn Th Ni Sn Th Ni Sn Th Ni Sn Th Ni Sn Th Ni Sn Th Ni Sn Th Ni Sn Th Ni Sn Th Ni Sn Th Ni Sn Th Ni Sn Th Ni Sn Th Ni Sn Th Ni Sn Th Ni Sn Th Ni Sn Th Ni Sn Th Ni Sn Th Ni Sn Th Ni Sn Th Ni Sn Th Ni Sn Th Ni Sn Th Ni Sn Th Ni Sn Th Ni Sn S Na Lu S S Na Lu S S Na Lu S S Na Lu S S Na Lu S S Na Lu S S Na Lu S S Na Lu S S Na Lu S S Na Lu S S Na Lu S S Na Lu S S Na Lu S S Na Lu S S Na Lu S S Na Lu S S Na Lu S S Na Lu S S Na Lu S S Na Lu S S Na Lu S", "substrate_atoms": 90, "positions_from_the_learned_potential_A": [[-2.32, 9.89, 6.69], [-4.63, 8.15, 6.83], [-2.32, 6.66, 6.57], [-4.63, 6.57, 8.9], [-2.32, 11.43, 8.92], [-4.63, 3.31, 8.94], [-2.31, 9.81, 11.25], [-0.0, 8.18, 11.25], [-2.31, 6.54, 11.25], [-4.63, 13.08, 13.56], [-2.31, 11.45, 13.56], [-4.63, 9.81, 13.56], [-2.31, 9.81, 15.87], [-4.63, 8.18, 15.87], [-2.31, 6.54, 15.87], [-4.63, 6.54, 18.19], [-2.31, 11.45, 18.19], [-4.63, 9.81, 18.19], [-2.31, 9.81, 20.5], [-4.63, 8.18, 20.5], [-2.31, 6.54, 20.5], [-4.63, 6.54, 22.81], [-6.94, 4.91, 22.81], [-4.63, 9.81, 22.81], [-2.35, 9.81, 25.11], [-4.62, 8.13, 25.15], [-2.32, 6.57, 25.18], [-4.72, 6.5, 27.55], [-2.42, 11.5, 27.27], [-4.63, 9.83, 27.45], [2.31, 3.35, 6.69], [-0.0, 1.61, 6.83], [-6.95, 6.66, 6.57], [-0.0, 0.03, 8.9], [2.31, 4.89, 8.92], [-4.63, 9.85, 8.94], [2.31, 3.27, 11.25], [-4.63, 8.18, 11.25], [-6.94, 6.54, 11.25], [0.0, 6.54, 13.56], [2.31, 4.91, 13.56], [-0.0, 3.27, 13.56], [2.31, 3.27, 15.87], [-0.0, 1.64, 15.87], [-6.94, 6.54, 15.87], [0.0, 0.0, 18.19], [2.31, 4.91, 18.19], [-0.0, 3.27, 18.19], [-6.94, 9.81, 20.5], [0.0, 1.64, 20.5], [-6.94, 6.54, 20.5], [0.0, 0.0, 22.81], [2.31, 4.91, 22.81], [-0.0, 3.27, 22.81], [-6.92, 9.82, 25.14], [0.02, 1.61, 25.12], [-6.92, 6.55, 25.11], [-9.16, 6.56, 27.46], [2.27, 4.83, 27.2], [-0.04, 3.4, 27.35], [-2.32, 3.35, 6.69], [-0.0, 8.15, 6.83], [2.31, 6.66, 6.57], [-0.0, 6.57, 8.9], [-2.32, 4.89, 8.92], [0.0, 3.31, 8.94], [-2.31, 3.27, 11.25], [-0.0, 1.64, 11.25], [2.31, 6.54, 11.25], [-4.63, 6.54, 13.56], [-2.31, 4.91, 13.56], [-4.63, 3.27, 13.56], [-2.31, 3.27, 15.87], [0.0, 8.18, 15.87], [2.31, 6.54, 15.87], [-0.0, 6.54, 18.19], [-2.31, 4.91, 18.19], [-4.63, 3.27, 18.19], [-2.31, 3.27, 20.5], [0.0, 8.18, 20.5], [2.31, 6.54, 20.5], [-0.0, 6.54, 22.81], [-2.31, 4.91, 22.81], [-4.63, 3.27, 22.81], [-2.31, 3.29, 25.11], [0.0, 8.14, 25.18], [2.33, 6.57, 25.15], [0.07, 6.63, 27.51], [-2.31, 4.88, 27.21], [-4.65, 3.34, 27.34], [-7.4, 8.66, 47.19], [-0.92, 1.48, 47.07], [1.32, 4.64, 46.86], [-5.29, 11.65, 46.96], [1.4, 4.75, 44.28], [-7.55, 8.46, 44.3], [-5.21, 11.77, 44.29], [-1.05, 1.29, 44.19], [-5.21, 11.77, 41.59], [1.28, 4.58, 41.5], [-1.03, 1.31, 41.5], [-7.66, 8.29, 41.41], [-1.02, 1.34, 38.81], [-5.33, 11.59, 38.72], [-7.64, 8.32, 38.72], [1.16, 4.4, 38.64], [-7.63, 8.35, 36.04], [-1.14, 1.16, 35.95], [1.17, 4.43, 35.95], [-5.45, 11.41, 35.86], [1.2, 4.45, 33.23], [-7.72, 8.14, 33.18], [-5.42, 11.44, 33.17], [-1.26, 0.99, 33.18], [-5.43, 11.61, 30.43], [-5.18, 8.76, 30.48], [-2.76, 11.74, 30.29], [-7.95, 7.81, 29.95], [-1.23, 4.3, 47.19], [-4.0, 3.66, 47.07], [-1.77, 6.82, 46.86], [0.88, 7.29, 46.96], [-1.69, 6.93, 44.28], [-1.38, 4.1, 44.3], [0.96, 7.4, 44.29], [-4.14, 3.47, 44.19], [0.96, 7.41, 41.59], [-1.8, 6.76, 41.5], [-4.12, 3.49, 41.5], [-1.49, 3.93, 41.41], [-4.1, 3.52, 38.81], [0.84, 7.23, 38.72], [-1.47, 3.96, 38.72], [-1.93, 6.58, 38.64], [-1.46, 3.99, 36.04], [-4.23, 3.34, 35.95], [-1.91, 6.61, 35.95], [0.72, 7.05, 35.86], [-1.89, 6.63, 33.3], [-1.6, 3.82, 33.25], [0.71, 7.07, 33.2], [-4.34, 3.14, 33.1], [0.75, 7.1, 30.37], [1.12, 4.16, 30.36], [-1.24, 1.17, 30.61], [-1.71, 3.68, 30.52], [-4.32, 6.48, 47.19], [-7.09, 5.84, 47.07], [-4.85, 9.0, 46.86], [-2.21, 9.47, 46.96], [-4.77, 9.11, 44.28], [-4.46, 6.28, 44.3], [-2.13, 9.58, 44.29], [-7.22, 5.65, 44.19], [-2.12, 9.59, 41.59], [-4.89, 8.94, 41.5], [-7.2, 5.67, 41.5], [-4.57, 6.11, 41.41], [-7.19, 5.7, 38.81], [-2.24, 9.41, 38.72], [-4.56, 6.14, 38.72], [-5.01, 8.76, 38.64], [-4.54, 6.17, 36.04], [-7.31, 5.52, 35.95], [-5.0, 8.79, 35.95], [-2.37, 9.23, 35.86], [-4.99, 8.82, 33.25], [-4.68, 5.99, 33.19], [-2.34, 9.27, 33.18], [-7.43, 5.35, 33.03], [-2.29, 9.19, 30.56], [-2.08, 6.4, 30.62], [-4.28, 3.25, 30.39], [-4.79, 5.92, 30.33]], "relaxed_positions_A": [[-2.32, 9.89, 6.69], [-4.63, 8.15, 6.83], [-2.32, 6.66, 6.57], [-4.63, 6.57, 8.9], [-2.32, 11.43, 8.92], [-4.63, 3.31, 8.94], [-2.31, 9.81, 11.25], [0.0, 8.18, 11.25], [-2.31, 6.54, 11.25], [-4.63, 13.08, 13.56], [-2.31, 11.45, 13.56], [-4.63, 9.81, 13.56], [-2.31, 9.81, 15.87], [-4.63, 8.18, 15.87], [-2.31, 6.54, 15.87], [-4.63, 6.54, 18.19], [-2.31, 11.45, 18.19], [-4.63, 9.81, 18.19], [-2.31, 9.81, 20.5], [-4.63, 8.18, 20.5], [-2.31, 6.54, 20.5], [-4.63, 6.54, 22.81], [-6.94, 4.91, 22.81], [-4.63, 9.81, 22.81], [-2.33, 9.83, 25.11], [-4.61, 8.12, 25.15], [-2.31, 6.59, 25.17], [-4.71, 6.53, 27.52], [-2.42, 11.54, 27.24], [-4.63, 9.83, 27.45], [2.31, 3.35, 6.69], [-0.0, 1.61, 6.83], [-6.95, 6.66, 6.57], [-0.0, 0.03, 8.9], [2.31, 4.89, 8.92], [-4.63, 9.85, 8.94], [2.31, 3.27, 11.25], [-4.63, 8.18, 11.25], [-6.94, 6.54, 11.25], [0.0, 6.54, 13.56], [2.31, 4.91, 13.56], [0.0, 3.27, 13.56], [2.31, 3.27, 15.87], [0.0, 1.64, 15.87], [-6.94, 6.54, 15.87], [0.0, 0.0, 18.19], [2.31, 4.91, 18.19], [0.0, 3.27, 18.19], [-6.94, 9.81, 20.5], [0.0, 1.64, 20.5], [-6.94, 6.54, 20.5], [0.0, 0.0, 22.81], [2.31, 4.91, 22.81], [0.0, 3.27, 22.81], [-6.88, 9.83, 25.11], [0.02, 1.61, 25.17], [-6.93, 6.57, 25.1], [-9.18, 6.53, 27.46], [2.25, 4.9, 27.13], [-0.01, 3.49, 27.25], [-2.32, 3.35, 6.69], [-0.0, 8.15, 6.83], [2.31, 6.66, 6.57], [-0.0, 6.57, 8.9], [-2.32, 4.89, 8.92], [0.0, 3.31, 8.94], [-2.31, 3.27, 11.25], [0.0, 1.64, 11.25], [2.31, 6.54, 11.25], [-4.63, 6.54, 13.56], [-2.31, 4.91, 13.56], [-4.63, 3.27, 13.56], [-2.31, 3.27, 15.87], [0.0, 8.18, 15.87], [2.31, 6.54, 15.87], [0.0, 6.54, 18.19], [-2.31, 4.91, 18.19], [-4.63, 3.27, 18.19], [-2.31, 3.27, 20.5], [0.0, 8.18, 20.5], [2.31, 6.54, 20.5], [0.0, 6.54, 22.81], [-2.31, 4.91, 22.81], [-4.63, 3.27, 22.81], [-2.32, 3.3, 25.1], [0.01, 8.13, 25.17], [2.32, 6.59, 25.13], [0.06, 6.67, 27.52], [-2.26, 4.92, 27.18], [-4.63, 3.36, 27.35], [-7.43, 8.67, 47.2], [-0.94, 1.49, 47.08], [1.29, 4.65, 46.87], [-5.31, 11.66, 46.97], [1.37, 4.76, 44.29], [-7.57, 8.47, 44.31], [-5.23, 11.78, 44.3], [-1.08, 1.3, 44.2], [-5.23, 11.78, 41.6], [1.26, 4.59, 41.51], [-1.06, 1.32, 41.51], [-7.68, 8.3, 41.42], [-1.04, 1.35, 38.82], [-5.35, 11.6, 38.73], [-7.67, 8.33, 38.73], [1.13, 4.41, 38.65], [-7.65, 8.36, 36.05], [-1.16, 1.17, 35.96], [1.15, 4.44, 35.96], [-5.47, 11.42, 35.87], [1.18, 4.46, 33.26], [-7.75, 8.15, 33.15], [-5.45, 11.44, 33.17], [-1.3, 0.98, 33.2], [-5.48, 11.61, 30.46], [-5.2, 8.75, 30.44], [-2.8, 11.75, 30.29], [-8.04, 7.82, 29.93], [-1.26, 4.31, 47.2], [-4.03, 3.67, 47.08], [-1.79, 6.83, 46.87], [0.85, 7.3, 46.97], [-1.71, 6.94, 44.29], [-1.4, 4.11, 44.31], [0.93, 7.41, 44.3], [-4.16, 3.48, 44.2], [0.94, 7.42, 41.6], [-1.83, 6.77, 41.51], [-4.14, 3.5, 41.51], [-1.51, 3.94, 41.42], [-4.13, 3.53, 38.82], [0.82, 7.24, 38.73], [-1.5, 3.97, 38.73], [-1.95, 6.59, 38.65], [-1.48, 4.0, 36.05], [-4.25, 3.35, 35.96], [-1.94, 6.62, 35.96], [0.69, 7.06, 35.87], [-1.92, 6.65, 33.32], [-1.62, 3.83, 33.25], [0.67, 7.07, 33.21], [-4.38, 3.14, 33.11], [0.73, 7.11, 30.41], [1.07, 4.16, 30.32], [-1.29, 1.15, 30.66], [-1.74, 3.65, 30.52], [-4.34, 6.49, 47.2], [-7.11, 5.85, 47.08], [-4.87, 9.01, 46.87], [-2.23, 9.48, 46.97], [-4.79, 9.12, 44.29], [-4.49, 6.29, 44.31], [-2.15, 9.59, 44.3], [-7.24, 5.66, 44.2], [-2.15, 9.6, 41.6], [-4.91, 8.95, 41.51], [-7.23, 5.68, 41.51], [-4.6, 6.12, 41.42], [-7.21, 5.71, 38.82], [-2.27, 9.42, 38.73], [-4.58, 6.15, 38.73], [-5.04, 8.77, 38.65], [-4.57, 6.18, 36.05], [-7.33, 5.53, 35.96], [-5.02, 8.8, 35.96], [-2.39, 9.24, 35.87], [-5.01, 8.83, 33.27], [-4.71, 5.99, 33.19], [-2.36, 9.28, 33.18], [-7.47, 5.34, 33.02], [-2.31, 9.21, 30.57], [-2.11, 6.4, 30.6], [-4.32, 3.26, 30.41], [-4.83, 5.9, 30.33]], "largest_force_eV_per_A": 0.041}, "notes_on_the_results": {"warnings": ["Alone, the slab of ThNiSn has states deep in its gap, as a face that isn't fully reconstructed does. Its bare levels, the dipole and the work may therefore be far from a real surface's, and so may the line-up where the crystals hardly bond.", "The joined cell has next to no gap in r²SCAN, so the offsets depend on how the states there are filled."]}, "run_times": ["structure search with the learned potential PET-MAD and D3 (174 atoms): 193 s on 16 vCPUs (AMD EPYC).", "r²SCAN+rVV10 potentials and edges of a bulk crystal in our DFT code (3 atoms): 6 s on 16 vCPUs (AMD EPYC).", "HSE06 band edges of a bulk crystal in our DFT code (3 atoms): 14 s on 16 vCPUs (AMD EPYC).", "r²SCAN+rVV10 potentials and edges of a bulk crystal in our DFT code (4 atoms): 4 s on 16 vCPUs (AMD EPYC).", "HSE06 band edges of a bulk crystal in our DFT code (4 atoms): 17 s on 16 vCPUs (AMD EPYC).", "r²SCAN+rVV10 relaxation of a slab in our DFT code, 2 runs (84 to 174 atoms): 98 to 3,465 s each on 16 vCPUs (AMD EPYC).", "r²SCAN+rVV10 single point of a slab in our DFT code, 2 runs (84 to 174 atoms): 127 to 11,224 s each on 16 vCPUs (AMD EPYC, Intel Xeon).", "r²SCAN+rVV10 relaxation of a slab in our DFT code (90 atoms): 191 s on 16 vCPUs (Intel Xeon).", "r²SCAN+rVV10 single point of a slab in our DFT code (90 atoms): 47 s on 16 vCPUs (AMD EPYC)."]}